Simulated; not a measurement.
{"formula": "CaBr2·4H2O", "space_group": "P-1", "property": "Bader charges", "method": {"name": "r²SCAN+rVV10, with Bader's analysis of the density", "program": "our DFT code", "known_error": "In our tests on over 100 crystals, our DFT code's and VASP's mean charges of an element differed by 0.01 e in the median, and by about 0.3 e at most, in perchlorates, where our DFT code's match a calculation with all the electrons."}, "notes": ["A Bader charge is not an oxidation state: in a salt it's usually smaller, and in an alloy it also counts how the atoms share the space.", "Our own script averages the atoms' charges, and gives any maximum of the density on a bond between two like atoms of a non-metal or metalloid to those atoms.", "The remaining notes are on the crystal's structure and ground state.", "The gap in r²SCAN+rVV10 is typically 20 to 30% too narrow, by our tests."], "structure": {"cell": {"a": 6.371, "b": 6.756, "c": 8.461, "alpha": 94.75, "beta": 95.11, "gamma": 109.59}, "sites": [["Ca", "2i", 0.0013, 0.3839, 0.2499], ["O", "2i", 0.174, 0.6773, 0.4784], ["O", "2i", 0.2192, 0.977, 0.778], ["O", "2i", 0.2589, 0.2777, 0.0859], ["O", "2i", 0.3018, 0.4857, 0.7859], ["H", "2i", 0.1753, 0.8118, 0.4435], ["H", "2i", 0.2173, 0.0465, 0.6816], ["H", "2i", 0.2414, 0.3044, 0.9747], ["H", "2i", 0.2369, 0.1271, 0.0825], ["H", "2i", 0.324, 0.4078, 0.6899], ["H", "2i", 0.3349, 0.7004, 0.5021], ["H", "2i", 0.3765, 0.0326, 0.8248], ["H", "2i", 0.4531, 0.578, 0.834], ["Br", "2i", 0.2448, 0.7672, 0.1007], ["Br", "2i", 0.2877, 0.2035, 0.4533]], "relaxed_in": "r²SCAN+rVV10", "starting_structure": "a guess, made by putting other elements into another crystal's structure, and relaxing or resizing it with learned potentials"}, "values": {"mean_charges_e": {"Ca": 1.65, "O": -1.26, "H": 0.61, "Br": -0.74}, "mean_basin_volumes_Å3": {"Ca": 12.6, "O": 16.9, "H": 2.1, "Br": 36.3}}, "ground_state": {"method": "r²SCAN+rVV10", "program": "our DFT code", "energy_above_hull_meV_per_atom": 0, "magnetic_order": "none"}, "run_times": {"this_property": ["Our DFT code, r²SCAN+rVV10 single point with Bader charges (30 atoms, 120 k-points): 17 s on 16 vCPUs (Intel Xeon)."]}}